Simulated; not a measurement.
{"material": "amorphous Sb₂₀Ge₁₇Te₅₄.₈S₈.₂", "family": "chalcogenide glasses", "design": {"Ge": 17, "As": 0, "Sb": 20, "Si": 0, "Ga": 0, "chalcogens": {"Te": 87, "S": 13}}, "nominal_atomic_percent": {"Sb": 20, "Ge": 17, "Te": 54.81, "S": 8.19}, "method": "One small cell of this glass, which a learned potential quenched from the melt. r²SCAN-D3 in the DFT code relaxed the atoms without spin, in a cell whose volume the potential had set, and HSE06 was run on the result. A gap lies between a cell's highest filled and lowest empty levels at Γ. The gap without tail states leaves about four orbitals per hundred atoms out of each band. The formation energy is from the elements' crystals, with no correction. The quench is many orders of magnitude faster than any real melt's, and the glass has no hydrogen or pores, so a deposited film may be denser or lighter. This composition may crystallise or unmix when it is really melted. In tests r²SCAN-D3 lowered the potential's resting cells by 20 to 75 meV/atom, so the potential's structures are approximate.", "check_against_measurements": "None of these values has been checked against measurements.", "atoms_in_the_cell": {"Ge": 14, "S": 6, "Sb": 16, "Te": 44}, "shows_crystalline_order": false, "formation_energy_ev_per_atom": -0.011, "r2scan_gap_ev": 0.577, "r2scan_gap_without_tail_states_ev": 0.958, "hse06_gap_ev": 0.847, "hse06_gap_without_tail_states_ev": 1.258, "relaxation": {"converged": true, "steps": 18, "energy_change_ev": -2.656, "largest_force_left_ev_per_angstrom": 0.048}, "structure_from_the_learned_potential": {"cubic_cell_side_angstrom": 13.859, "positions_angstrom": {"Ge": [[10.379, 4.054, 7.69], [11.983, 10.336, 6.006], [4.817, 12.146, 12.419], [4.096, 13.667, 6.642], [3.844, 10.594, 4.813], [4.443, 9.622, 1.205], [10.727, 11.156, 9.398], [9.586, 13.071, 2.604], [7.656, 4.927, 2.833], [12.994, 3.003, 5.113], [3.433, 1.602, 13.74], [3.982, 6.472, 8.092], [11.729, 0.099, 3.798], [9.564, 3.283, 5.341]], "S": [[3.969, 11.744, 0.614], [8.446, 3.473, 12.98], [7.88, 12.379, 0.517], [2.029, 5.949, 1.166], [11.246, 4.545, 4.366], [11.108, 1.357, 5.606]], "Sb": [[4.224, 10.321, 8.701], [3.409, 3.577, 5.634], [9.281, 10.125, 5.573], [5.578, 1.708, 9.694], [7.47, 5.737, 13.139], [13.527, 5.631, 1.645], [8.331, 9.946, 0.37], [10.305, 7.04, 5.02], [13.662, 8.738, 1.475], [0.285, 5.624, 7.679], [11.174, 7.628, 13.058], [1.985, 6.639, 12.651], [9.021, 13.242, 12.28], [10.264, 3.391, 0.763], [8.83, 0.656, 7.857], [1.952, 0.283, 3.151]], "Te": [[2.744, 4.149, 8.425], [8.823, 3.012, 9.496], [11.199, 13.708, 9.204], [12.829, 3.19, 8.229], [5.837, 2.04, 6.677], [4.666, 8.097, 12.919], [5.452, 5.179, 1.541], [5.727, 0.815, 12.757], [7.565, 5.663, 5.32], [12.805, 9.945, 8.469], [8.554, 10.133, 8.342], [13.2, 1.955, 2.545], [2.886, 0.646, 9.474], [5.733, 9.158, 6.071], [2.706, 11.987, 10.722], [13.37, 12.344, 5.099], [10.663, 6.654, 7.821], [1.004, 5.239, 4.886], [6.392, 10.157, 11.598], [2.546, 8.171, 9.437], [8.244, 12.698, 4.939], [6.419, 6.314, 8.991], [0.832, 9.24, 12.754], [10.699, 10.907, 12.0], [12.66, 5.19, 12.774], [2.507, 9.18, 2.944], [3.938, 7.017, 5.54], [13.021, 8.256, 4.755], [9.284, 6.898, 11.143], [2.491, 3.386, 12.074], [4.687, 12.933, 3.968], [1.458, 13.686, 13.644], [9.556, 6.475, 1.589], [11.058, 0.639, 13.8], [3.553, 2.484, 2.342], [5.384, 4.872, 11.12], [6.863, 13.027, 9.306], [6.655, 9.353, 2.583], [10.507, 10.429, 2.459], [8.386, 2.347, 2.752], [0.043, 2.045, 12.636], [2.216, 11.12, 6.805], [1.784, 1.221, 5.901], [12.862, 11.543, 1.293]]}}, "structure_relaxed_by_dft": {"cubic_cell_side_angstrom": 13.859, "positions_angstrom": {"Ge": [[10.421, 3.926, 7.764], [12.217, 10.185, 6.25], [4.856, 12.15, 12.39], [4.439, 13.698, 6.591], [4.162, 10.741, 4.734], [4.273, 9.589, 1.02], [11.004, 10.998, 9.597], [9.455, 13.016, 2.983], [7.507, 4.893, 2.859], [13.153, 2.912, 5.455], [3.199, 1.634, 13.602], [4.079, 6.385, 7.992], [11.672, 13.749, 4.181], [9.551, 3.068, 5.436]], "S": [[3.708, 11.706, 0.392], [8.285, 3.743, 12.891], [8.148, 12.704, 0.294], [1.65, 6.035, 1.008], [11.289, 4.415, 4.475], [11.269, 1.361, 5.919]], "Sb": [[4.439, 10.174, 8.665], [3.392, 3.553, 5.557], [9.53, 9.891, 6.016], [5.753, 1.844, 9.499], [7.156, 5.959, 13.242], [13.093, 5.604, 1.313], [8.331, 10.295, 0.107], [10.242, 6.669, 4.925], [0.053, 8.547, 1.39], [13.637, 6.267, 7.257], [10.932, 7.732, 13.011], [1.833, 6.579, 12.444], [9.426, 13.353, 11.93], [10.063, 3.574, 0.687], [8.926, 0.545, 7.78], [1.874, 0.173, 3.124]], "Te": [[2.817, 4.093, 8.33], [8.99, 2.753, 9.692], [11.26, 13.584, 9.308], [13.001, 3.592, 8.376], [6.059, 2.069, 6.617], [4.337, 7.885, 12.873], [5.294, 5.276, 1.652], [5.545, 0.796, 12.778], [7.577, 5.615, 5.373], [13.062, 9.703, 8.712], [8.737, 10.056, 8.689], [13.192, 1.659, 2.844], [3.015, 0.713, 9.429], [5.908, 9.01, 5.805], [2.94, 11.969, 10.481], [13.438, 12.392, 5.604], [10.629, 6.607, 7.818], [1.086, 5.192, 4.816], [6.514, 10.31, 11.665], [2.633, 8.063, 9.364], [8.177, 12.236, 5.279], [6.535, 6.341, 8.92], [0.422, 9.124, 12.533], [11.182, 11.08, 12.197], [12.35, 5.318, 12.472], [2.615, 9.42, 3.038], [3.811, 7.111, 5.471], [13.216, 8.195, 4.913], [8.908, 7.484, 11.245], [2.391, 3.464, 11.993], [4.916, 13.085, 3.904], [1.28, 13.693, 13.428], [9.372, 6.52, 1.697], [11.146, 0.86, 13.753], [3.356, 2.443, 2.266], [5.402, 5.013, 11.093], [6.864, 13.12, 9.244], [6.583, 9.532, 2.203], [10.261, 10.416, 2.677], [8.351, 2.356, 2.635], [13.571, 2.046, 12.563], [2.489, 11.019, 6.748], [1.95, 1.08, 5.894], [12.68, 11.165, 1.6]]}}, "run_times": ["a learned potential's quench at 0.5 K/ps in LAMMPS, 4 melts to a run, 4 runs (399 to 401 atoms): 6,545 to 6,829 s each on 4 vCPUs (AMD EPYC).", "a learned potential's quench of 6 small cells in LAMMPS (81 atoms): 226 s on 4 vCPUs (AMD EPYC).", "r²SCAN-D3 relaxation, 6 runs (78 to 82 atoms): 182 to 348 s each on 16 vCPUs (AMD EPYC, Intel Xeon).", "r²SCAN-D3 single point, 6 runs (78 to 82 atoms): 12 to 17 s each on 16 vCPUs (AMD EPYC, Intel Xeon).", "HSE06 single point, 6 runs (78 to 82 atoms): 29 to 53 s each on 16 vCPUs (AMD EPYC)."]}